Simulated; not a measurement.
{"series": "Single impacts of Cl at 5 eV on bare Mo(110), along the normal", "what_changes": "the aim", "about": "These values are gathered from the members' own records, and the series may have further members that aren't given here. A pair of members is compared in the methods that have both. The methods disagree on it if two put it in opposite orders, each by more than any stated margin, and it's otherwise too close to tell if one is within that margin. Signs are counted likewise. A percentage is null where the mean size is within the margin. Agreement between methods doesn't show that they're right.", "quantities": [{"quantity": "the share of its energy that the projectile takes away, in %", "methods_and_checks": ["Each value is from one trajectory of a neutral atom into a slab at rest, by Born–Oppenheimer dynamics in VASP in the functional that is named. It hasn't been checked against measurements. The periodic cells are small, which can change what leaves and the damage. Such cells were tested against much larger ones with Ar, on a learned potential. Where either cell lost an atom off its top, both lost as many in about 70%. The counts of broken bonds differed by 28% of their mean. Bonds are judged by distance."], "members": [{"member": "a point 0.1 Å from the highest Mo atom", "note": "In r²SCAN: The Cl is reflected, but lacks 0.22 eV along the normal to get away, and so would fall back and probably bond, which wasn't followed. Nothing else leaves within 157 fs. No bond is left broken or new. Its own record lists a doubt.", "r²SCAN": 0.0}, {"member": "point 1 of an evenly scattered sequence", "note": "In r²SCAN: The Cl stays, and once relaxed lies 2.0 Å above the host's top, bonded to 3 Mo (2.49 to 2.60 Å). Nothing leaves within 640 fs. Once relaxed, the slab's remaining atoms are within 0.1 Å of their places, and no bond between them is broken or new. Its own record lists a doubt.", "r²SCAN": 0.0}]}, {"quantity": "the projectile's greatest depth beneath the host's highest atom, in Å", "methods_and_checks": ["Each value is from one trajectory of a neutral atom into a slab at rest, by Born–Oppenheimer dynamics in VASP in the functional that is named. It hasn't been checked against measurements."], "members": [{"member": "a point 0.1 Å from the highest Mo atom", "note": "Its own record lists a doubt.", "r²SCAN": -1.66}, {"member": "point 1 of an evenly scattered sequence", "note": "Its own record lists a doubt.", "r²SCAN": -1.37}]}, {"quantity": "the greatest kinetic energy of any of the slab's atoms, in eV", "methods_and_checks": ["Each value is from one trajectory of a neutral atom into a slab at rest, by Born–Oppenheimer dynamics in VASP in the functional that is named. It hasn't been checked against measurements."], "members": [{"member": "a point 0.1 Å from the highest Mo atom", "note": "Its own record lists a doubt.", "r²SCAN": 4.75}, {"member": "point 1 of an evenly scattered sequence", "note": "Its own record lists a doubt.", "r²SCAN": 3.64}]}, {"quantity": "the potential energy at the step with the greatest force on the projectile, in eV", "methods_and_checks": ["Single points in VASP on structures from one r²SCAN trajectory for each member, counted from the slab at rest and the projectile far away. All the methods share those structures, and what an impact leaves is partly chance, so their agreement doesn't make a jump between members a trend. No such energy has been checked against a measurement."], "members": [{"member": "a point 0.1 Å from the highest Mo atom", "note": "Its own record lists a doubt.", "r²SCAN": 3.47, "r²SCAN+rVV10": 3.29, "PBEsol": 2.85, "RPBE": 4.01}, {"member": "point 1 of an evenly scattered sequence", "note": "Its own record lists a doubt.", "r²SCAN": 1.5, "r²SCAN+rVV10": 1.3, "PBEsol": 0.86, "RPBE": 2.15}], "agreement": {"margin": 0.2, "all methods": {"on_each_member's_sign": {"agree": 2, "disagree": 0}, "on_each_pair's_order": {"agree": 1, "disagree": 0}}, "r²SCAN+rVV10 against r²SCAN": {"on_each_member's_sign": {"agree": 2, "disagree": 0}, "on_each_pair's_order": {"agree": 1, "disagree": 0}, "mean_difference": -0.19, "mean_absolute_difference_as_percent_of_the_mean_size": 7.6, "mean_absolute_difference_in_changes_between_members_as_percent_of_their_mean_size": 1.0}, "PBEsol against r²SCAN": {"on_each_member's_sign": {"agree": 2, "disagree": 0}, "on_each_pair's_order": {"agree": 1, "disagree": 0}, "mean_difference": -0.63, "mean_absolute_difference_as_percent_of_the_mean_size": 25.4, "mean_absolute_difference_in_changes_between_members_as_percent_of_their_mean_size": 1.0}, "RPBE against r²SCAN": {"on_each_member's_sign": {"agree": 2, "disagree": 0}, "on_each_pair's_order": {"agree": 1, "disagree": 0}, "mean_difference": 0.595, "mean_absolute_difference_as_percent_of_the_mean_size": 23.9, "mean_absolute_difference_in_changes_between_members_as_percent_of_their_mean_size": 5.6}}}]}